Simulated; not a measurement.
{"formula": "Sn3O4", "space_group": "P4_2/mbc", "property": "elastic stiffness", "method": {"name": "r²SCAN, from the stresses under strains of about 1% with the atoms relaxed, at 0 K", "program": "dft", "known_error": "In our tests of r²SCAN on semiconductors and insulators without moments, the bulk modulus was typically 6% from the measured one (167 crystals), and the shear modulus 4%, mostly too high (57)."}, "notes": ["The constants are the independent ones, in Voigt's notation, with x along a and y in the plane of a and b.", "The first three moduli are a polycrystal's, as Hill's means of Reuss's and Voigt's bounds, and they give the sound speeds and the Debye temperature. The hydrostatic bulk modulus is a single crystal's, in the limit of zero pressure. The minimum conductivity is Cahill's estimate of what vibrations alone would carry in the same solid fully disordered, at high temperature, and isn't the crystal's.", "An elastically stable crystal can still have unstable vibrations.", "The values leave out spin–orbit coupling.", "The remaining notes are on the crystal's structure and ground state.", "The gap in r²SCAN is typically 20 to 30% too narrow, by our tests."], "caution": "Some of these results are doubtful; see the notes after them.", "structure": {"cell": {"a": 8.679, "c": 6.221}, "sites": [["Sn", "4d", 0, 0.5, 0.25], ["Sn", "8h", 0.1482, 0.1657, 0], ["O", "8g", 0.3314, 0.8314, 0.25], ["O", "8h", 0.1002, 0.6245, 0]], "relaxed_in": "r²SCAN", "starting_structure": "a guess, made by putting other elements into another crystal's structure, and relaxing or resizing it with learned potentials"}, "values": {"bulk_modulus_GPa": 65.3, "shear_modulus_GPa": 20.1, "young_modulus_GPa": 54.8, "poisson_ratio": 0.36, "elastically_stable": true, "elastic_constants_GPa": {"C11": 75.0, "C12": 69.4, "C13": 36.0, "C33": 164, "C44": 24.4, "C66": 42.5}, "density_g_per_cm3": 5.95, "hydrostatic_bulk_modulus_GPa": 64.2, "bulk_modulus_bounds_GPa": [64.2, 66.3], "shear_modulus_bounds_GPa": [10.5, 29.8], "universal_anisotropy_index": 9.2, "bulk_over_shear_modulus": 3.24, "young_moduli_along_x_y_z_GPa": [10.7, 10.7, 146], "linear_compressibilities_along_x_y_z_per_TPa": [6.07, 6.07, 3.43], "longitudinal_sound_speed_km_per_s": 3.93, "transverse_sound_speed_km_per_s": 1.84, "mean_sound_speed_km_per_s": 2.07, "debye_temperature_K": 241, "minimum_lattice_thermal_conductivity_W_per_m_K": 0.65}, "ground_state": {"method": "r²SCAN", "program": "dft", "energy_above_hull_meV_per_atom": 38, "magnetic_order": "none"}, "notes_on_the_results": {"notes": ["The crystal is so anisotropic that its polycrystal's shear modulus, and what follows from that, is only a rough guide.", "The remaining notes are on the crystal's structure and ground state.", "The crystal's relaxation began in space group Pbam with 28 atoms in the primitive cell, and ended within 0.03 Å of the higher symmetry of space group P4_2/mbc."]}, "run_times": {"this_property": ["r²SCAN relaxation in a fixed cell for the elastic constants, 7 runs (28 atoms, 54 k-points): from 11 s (1 step) to 39 s (5 steps) on 16 vCPUs, summing to 3.2 min."]}}